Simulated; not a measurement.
{"material": "amorphous Si₈₆La₁₄ oxynitride with 19% N", "family": "silicate, aluminate and oxynitride glasses", "design": {"Al": 0, "Mg": 0, "Sr": 0, "La": 14, "Y": 0, "Sc": 0, "Ta": 0, "Ti": 0, "nitrogen": 19}, "nominal_atomic_percent": {"Si": 31.13, "La": 5.07, "O": 51.68, "N": 12.12}, "method": "One small cell of this glass, which a learned potential quenched from the melt. r²SCAN in the DFT code relaxed the atoms without spin, in a cell whose volume the potential had set, and HSE06 was run on the result. A gap lies between a cell's highest filled and lowest empty levels at Γ, so tail and defect states count. The formation energy is from the elements' crystals and O₂ and N₂ molecules, with no correction. The quench is many orders of magnitude faster than any real melt's, and the glass has no hydrogen or pores, so a deposited film may be denser or lighter. This composition may crystallise, unmix or lose nitrogen when it is really melted.", "check_against_measurements": "None of these values has been checked against measurements.", "atoms_in_the_cell": {"La": 4, "N": 10, "O": 41, "Si": 25}, "shows_crystalline_order": false, "formation_energy_ev_per_atom": -2.584, "r2scan_gap_ev": 3.964, "hse06_gap_ev": 5.138, "relaxation": {"converged": true, "steps": 10, "energy_change_ev": -0.132, "largest_force_left_ev_per_angstrom": 0.046}, "structure_from_the_learned_potential": {"cubic_cell_side_angstrom": 10.373, "positions_angstrom": {"La": [[9.752, 10.095, 2.764], [7.435, 6.844, 2.134], [4.355, 6.054, 4.221], [4.192, 8.619, 8.772]], "N": [[1.219, 10.165, 5.248], [2.62, 5.142, 0.263], [2.099, 2.562, 9.818], [4.889, 3.62, 0.305], [7.328, 3.046, 5.32], [3.186, 1.528, 4.304], [6.574, 4.586, 7.702], [8.331, 5.246, 3.731], [10.308, 1.637, 1.069], [6.258, 9.907, 8.725]], "O": [[9.232, 3.528, 7.224], [4.618, 1.435, 9.115], [2.362, 7.699, 4.823], [2.185, 6.203, 2.78], [2.432, 8.579, 7.376], [2.431, 0.488, 1.115], [3.019, 3.873, 2.695], [5.686, 0.896, 4.627], [0.589, 4.157, 2.15], [6.853, 3.494, 2.333], [0.077, 4.806, 9.9], [8.016, 5.916, 9.689], [8.569, 7.042, 5.688], [9.115, 9.187, 0.764], [10.33, 7.483, 9.519], [3.611, 8.57, 0.573], [4.331, 5.39, 6.317], [1.613, 8.745, 2.449], [6.735, 7.449, 8.008], [1.079, 2.591, 5.917], [4.962, 3.472, 4.168], [3.913, 9.579, 5.596], [4.796, 1.853, 2.162], [7.304, 9.211, 6.236], [9.437, 6.405, 1.369], [4.996, 5.937, 1.785], [4.998, 2.718, 6.569], [5.256, 6.127, 9.558], [10.336, 7.128, 3.862], [6.196, 7.362, 4.433], [8.099, 8.771, 3.658], [0.696, 10.208, 9.617], [4.045, 9.654, 2.977], [0.823, 1.756, 3.473], [3.849, 3.935, 8.42], [7.186, 2.011, 8.0], [8.869, 9.246, 8.4], [6.707, 1.656, 0.248], [0.117, 5.085, 5.545], [1.327, 4.371, 7.821], [8.986, 2.598, 3.207]], "Si": [[1.537, 4.223, 9.45], [0.005, 2.657, 2.359], [2.335, 9.069, 5.858], [2.014, 4.855, 1.855], [9.424, 6.025, 4.733], [4.901, 4.224, 7.231], [1.466, 7.471, 3.487], [3.828, 2.77, 9.572], [2.986, 9.466, 1.731], [1.555, 1.387, 4.89], [7.631, 3.299, 7.066], [7.361, 9.007, 7.86], [7.857, 3.653, 3.703], [5.767, 2.424, 5.188], [0.348, 3.873, 6.624], [6.283, 1.157, 9.089], [9.851, 9.071, 9.698], [4.433, 5.272, 0.408], [3.876, 2.645, 3.244], [4.236, 0.167, 4.35], [5.923, 2.665, 1.269], [7.5, 8.13, 5.047], [9.614, 6.161, 10.182], [1.234, 1.15, 0.154], [6.712, 5.973, 8.7]]}}, "structure_relaxed_by_dft": {"cubic_cell_side_angstrom": 10.373, "positions_angstrom": {"La": [[9.844, 10.072, 2.789], [7.464, 7.034, 2.059], [4.448, 6.079, 4.223], [4.166, 8.563, 8.741]], "N": [[1.216, 10.168, 5.209], [2.653, 5.149, 0.233], [2.093, 2.542, 9.82], [4.906, 3.598, 0.309], [7.314, 3.061, 5.31], [3.182, 1.55, 4.321], [6.546, 4.582, 7.67], [8.233, 5.323, 3.761], [10.257, 1.646, 1.065], [6.25, 9.891, 8.752]], "O": [[9.215, 3.555, 7.233], [4.613, 1.433, 9.103], [2.377, 7.695, 4.812], [2.233, 6.177, 2.778], [2.383, 8.566, 7.369], [2.371, 0.485, 1.174], [3.046, 3.841, 2.636], [5.672, 0.896, 4.63], [0.621, 4.167, 2.113], [6.853, 3.444, 2.356], [0.092, 4.763, 9.891], [8.055, 5.936, 9.579], [8.614, 7.105, 5.698], [9.1, 9.099, 0.823], [10.37, 7.449, 9.575], [3.637, 8.609, 0.572], [4.303, 5.389, 6.322], [1.623, 8.695, 2.431], [6.69, 7.452, 7.973], [1.026, 2.596, 5.891], [4.967, 3.482, 4.158], [3.895, 9.607, 5.636], [4.801, 1.826, 2.168], [7.344, 9.263, 6.276], [9.36, 6.3, 1.341], [5.042, 5.942, 1.765], [4.971, 2.713, 6.564], [5.281, 6.106, 9.547], [10.344, 7.114, 3.824], [6.193, 7.447, 4.511], [8.11, 8.825, 3.69], [0.689, 10.17, 9.68], [4.025, 9.656, 2.998], [0.836, 1.752, 3.438], [3.823, 3.924, 8.426], [7.178, 2.013, 8.0], [8.86, 9.174, 8.474], [6.706, 1.627, 0.257], [0.073, 5.083, 5.527], [1.329, 4.365, 7.799], [9.04, 2.709, 3.252]], "Si": [[1.556, 4.213, 9.425], [0.013, 2.675, 2.347], [2.312, 9.073, 5.856], [2.051, 4.845, 1.834], [9.396, 6.054, 4.724], [4.873, 4.215, 7.222], [1.489, 7.436, 3.478], [3.828, 2.759, 9.58], [2.985, 9.467, 1.734], [1.538, 1.398, 4.873], [7.621, 3.299, 7.062], [7.362, 9.001, 7.892], [7.85, 3.708, 3.696], [5.755, 2.43, 5.184], [0.327, 3.879, 6.611], [6.274, 1.145, 9.091], [9.859, 9.023, 9.756], [4.48, 5.257, 0.404], [3.888, 2.637, 3.242], [4.212, 0.174, 4.369], [5.934, 2.634, 1.281], [7.53, 8.186, 5.08], [9.619, 6.12, 10.163], [1.198, 1.147, 0.176], [6.72, 5.969, 8.655]]}}, "run_times": ["a learned potential's quench at 7 K/ps in LAMMPS, 4 melts to a run, 4 runs (398 to 400 atoms): 2,864 to 4,769 s each on 4 vCPUs (AMD EPYC, Intel Xeon).", "a learned potential's quench of 6 small cells in LAMMPS (80 atoms): 173 s on 4 vCPUs (Intel Xeon).", "r²SCAN relaxation, 6 runs (80 to 83 atoms): 27 to 111 s each on 16 vCPUs (AMD EPYC, Intel Xeon).", "r²SCAN single point, 6 runs (80 to 83 atoms): 6 to 15 s each on 16 vCPUs (AMD EPYC, Intel Xeon).", "HSE06 single point, 6 runs (80 to 83 atoms): 11 to 17 s each on 16 vCPUs (AMD EPYC)."]}